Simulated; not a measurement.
{"series": "On bare MgO(100), a compound of C hands one Cl to one Mg atom, while the rest of it bonds to an O atom", "what_changes": "the ligands that stay", "about": "These values are gathered from the members' own records, and the series may have further members that aren't given here. A pair of members is compared in the methods that have both. The methods disagree on it if two put it in opposite orders, each by more than any stated margin, and it's otherwise too close to tell if one is within that margin. Signs are counted likewise. A percentage is null where the mean size is within the margin. Agreement between methods doesn't show that they're right.", "quantities": [{"quantity": "the adsorption energy, in eV", "methods_and_checks": ["A model of a step in thermal atomic layer etching. Materials and reagents are varied systematically, so this pair needn't be a known or workable etch. A star marks what is bound to the surface. Each gas is the one written molecule, though some would condense or form dimers, as those of Al and Ga do strongly. Plane-wave PAW DFT on slabs in the DFT code, with no zero-point terms. A learned potential proposed the structures, r²SCAN+rVV10 converged them, and any other method is a single point on those. This sort of step hasn't been checked against measurements on surfaces. RPBE has no dispersion term, so can put a state that dispersion binds, as it does a large adsorbed molecule, far too high. The methods' agreement is therefore also counted without it. A search with twice the effort and another seed led DFT to a highest saddle or a product over 0.1 eV lower in 8 of 28 repeated cases (by up to 1.19 eV), and to another sort of outcome in 3. On bare oxides alone, it found a lower one in 4 of 7. Products in which the halogen has also taken the site of one of the surface's O weren't sought, so the series leave out the few that turned up. "], "members": [{"member": "CCl₄", "note": "O* + CCl₄ → O–CCl₃* + Cl*. The ligand lands beside the reacting atom. The gap all but closes on the way. Its own record lists a doubt.", "r²SCAN+rVV10": -0.52, "HSE06-D3(BJ)": -0.69, "rev-vdW-DF2": -0.4, "RPBE": 0.28}, {"member": "CH₃COCl", "note": "O* + CH₃COCl → O–CO(CH₃)* + Cl*.", "r²SCAN+rVV10": -0.56, "HSE06-D3(BJ)": -0.63, "rev-vdW-DF2": -0.4, "RPBE": 0.27, "ωB97M-V": -0.56}, {"member": "COCl₂", "note": "O* + COCl₂ → O–COCl* + Cl*.", "r²SCAN+rVV10": -0.52, "HSE06-D3(BJ)": -0.6, "rev-vdW-DF2": -0.37, "RPBE": 0.28, "ωB97M-V": -0.51}], "agreement": {"margin": 0.03, "all methods but RPBE": {"on_each_member's_sign": {"agree": 3, "disagree": 0}, "on_each_pair's_order": {"agree": 0, "disagree": 1, "too_close_to_tell": 2}}, "all methods": {"on_each_member's_sign": {"agree": 0, "disagree": 3}, "on_each_pair's_order": {"agree": 0, "disagree": 1, "too_close_to_tell": 2}}, "HSE06-D3(BJ) against r²SCAN+rVV10": {"on_each_member's_sign": {"agree": 3, "disagree": 0}, "on_each_pair's_order": {"agree": 0, "disagree": 1, "too_close_to_tell": 2}, "mean_difference": -0.107, "mean_absolute_difference_as_percent_of_the_mean_size": 20.0, "mean_absolute_difference_in_changes_between_members_as_percent_of_their_mean_size": null}, "rev-vdW-DF2 against r²SCAN+rVV10": {"on_each_member's_sign": {"agree": 3, "disagree": 0}, "on_each_pair's_order": {"agree": 0, "disagree": 0, "too_close_to_tell": 3}, "mean_difference": 0.143, "mean_absolute_difference_as_percent_of_the_mean_size": 26.9, "mean_absolute_difference_in_changes_between_members_as_percent_of_their_mean_size": null}, "ωB97M-V against r²SCAN+rVV10": {"on_each_member's_sign": {"agree": 2, "disagree": 0}, "on_each_pair's_order": {"agree": 1, "disagree": 0}, "mean_difference": 0.005, "mean_absolute_difference_as_percent_of_the_mean_size": 0.9, "mean_absolute_difference_in_changes_between_members_as_percent_of_their_mean_size": 25.0}, "RPBE against r²SCAN+rVV10": {"on_each_member's_sign": {"agree": 0, "disagree": 3}, "on_each_pair's_order": {"agree": 0, "disagree": 0, "too_close_to_tell": 3}, "mean_difference": 0.81, "mean_absolute_difference_as_percent_of_the_mean_size": 151.9, "mean_absolute_difference_in_changes_between_members_as_percent_of_their_mean_size": null}}}, {"quantity": "the reaction energy, in eV", "methods_and_checks": ["A model of a step in thermal atomic layer etching. Materials and reagents are varied systematically, so this pair needn't be a known or workable etch. A star marks what is bound to the surface. Each gas is the one written molecule, though some would condense or form dimers, as those of Al and Ga do strongly. Plane-wave PAW DFT on slabs in the DFT code, with no zero-point terms. A learned potential proposed the structures, r²SCAN+rVV10 converged them, and any other method is a single point on those. This sort of step hasn't been checked against measurements on surfaces. RPBE has no dispersion term, so can put a state that dispersion binds, as it does a large adsorbed molecule, far too high. The methods' agreement is therefore also counted without it. A search with twice the effort and another seed led DFT to a highest saddle or a product over 0.1 eV lower in 8 of 28 repeated cases (by up to 1.19 eV), and to another sort of outcome in 3. On bare oxides alone, it found a lower one in 4 of 7. Products in which the halogen has also taken the site of one of the surface's O weren't sought, so the series leave out the few that turned up. "], "members": [{"member": "CCl₄", "note": "O* + CCl₄ → O–CCl₃* + Cl*. The ligand lands beside the reacting atom. The gap all but closes on the way. Its own record lists a doubt.", "r²SCAN+rVV10": -1.5, "HSE06-D3(BJ)": -1.73, "rev-vdW-DF2": -1.21, "RPBE": -0.36}, {"member": "CH₃COCl", "note": "O* + CH₃COCl → O–CO(CH₃)* + Cl*.", "r²SCAN+rVV10": -1.48, "HSE06-D3(BJ)": -1.64, "rev-vdW-DF2": -1.17, "RPBE": -0.45, "ωB97M-V": -1.55}, {"member": "COCl₂", "note": "O* + COCl₂ → O–COCl* + Cl*.", "r²SCAN+rVV10": -1.54, "HSE06-D3(BJ)": -1.69, "rev-vdW-DF2": -1.22, "RPBE": -0.52, "ωB97M-V": -1.57}], "agreement": {"margin": 0.03, "all methods but RPBE": {"on_each_member's_sign": {"agree": 3, "disagree": 0}, "on_each_pair's_order": {"agree": 0, "disagree": 1, "too_close_to_tell": 2}}, "all methods": {"on_each_member's_sign": {"agree": 3, "disagree": 0}, "on_each_pair's_order": {"agree": 0, "disagree": 2, "too_close_to_tell": 1}}, "HSE06-D3(BJ) against r²SCAN+rVV10": {"on_each_member's_sign": {"agree": 3, "disagree": 0}, "on_each_pair's_order": {"agree": 1, "disagree": 1, "too_close_to_tell": 1}, "mean_difference": -0.18, "mean_absolute_difference_as_percent_of_the_mean_size": 11.9, "mean_absolute_difference_in_changes_between_members_as_percent_of_their_mean_size": 133.3}, "rev-vdW-DF2 against r²SCAN+rVV10": {"on_each_member's_sign": {"agree": 3, "disagree": 0}, "on_each_pair's_order": {"agree": 1, "disagree": 0, "too_close_to_tell": 2}, "mean_difference": 0.307, "mean_absolute_difference_as_percent_of_the_mean_size": 20.4, "mean_absolute_difference_in_changes_between_members_as_percent_of_their_mean_size": 50.0}, "ωB97M-V against r²SCAN+rVV10": {"on_each_member's_sign": {"agree": 2, "disagree": 0}, "on_each_pair's_order": {"agree": 0, "disagree": 0, "too_close_to_tell": 1}, "mean_difference": -0.05, "mean_absolute_difference_as_percent_of_the_mean_size": 3.3, "mean_absolute_difference_in_changes_between_members_as_percent_of_their_mean_size": 66.7}, "RPBE against r²SCAN+rVV10": {"on_each_member's_sign": {"agree": 3, "disagree": 0}, "on_each_pair's_order": {"agree": 2, "disagree": 0, "too_close_to_tell": 1}, "mean_difference": 1.06, "mean_absolute_difference_as_percent_of_the_mean_size": 70.6, "mean_absolute_difference_in_changes_between_members_as_percent_of_their_mean_size": 200.0}}}]}